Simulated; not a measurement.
{"material": "Cmcm CrB(010) on F-43m SiC(100)", "family": "metals on semiconductors and insulators", "design": {"substrate": "SiC", "film": "CrB", "fit": 1}, "method": "One abrupt interface between two stoichiometric slabs in vacuum, at 0 K, with the film strained to the substrate. Indices are on the axes of each space group's standard setting. Each crystal was relaxed beforehand in r²SCAN+rVV10 in VASP. The learned potential PET-MAD ranked its faces and endings, and with D3 chose the arrangement, and but for magnetic metals and some other magnets set the film's thinning and inner displacements and each slab's far face, which DFT holds as they are. r²SCAN+rVV10 in our DFT code (PAW, 480 eV, dipole correction) relaxed up to 6 Å on each side of the interface, and the same atoms of each slab alone, for up to three pairs of endings. The values are those of the pair with the highest work of separation less the cost of its two cuts, which is the potential's less what the bare slabs gain in DFT. Band edges are those of the unstrained bulk crystals in HSE06, plus any spin–orbit shift from r²SCAN in VASP, lined up by the atoms' potentials in each slab's middle, and followed to the interface along any field there.", "check_against_measurements": {"summary": "The barriers were compared with published measurements on 249 pairs, whatever face was measured and with a pair's two barriers related by its measured gap, and were 0.45 eV off for electrons and 0.53 for holes (root mean square), with the largest misses on wide gaps. Their differences between two substrates under one metal beat predicting none, though for electrons only narrowly without the gaps of over 5 eV, but those between two metals on one substrate didn't: they were 0.44 eV off against 0.38, though 70% of those measured at 0.2 eV or more had the right sign. The works were compared with those of 62 pairs, mostly from liquid drops on ceramics or glass and then raised by 28% (the median by which the solid metals' calculated surface energies exceed their liquids' measured surface tensions), and were 0.76 J/m² too high on average, most of all on nitrides, SiC and diamond, and their differences were worse than predicting none (1.04 against 0.54 J/m²). The dipole is unchecked. Where two metals' barriers were calculated to differ by 0.65 eV or more, the measured difference was typically a third of that, so a ranking of metals is the calculation's, and may not hold in real contacts. The 25 electron barriers that were calculated at 0.6 eV or less, with 1.5 eV or more for holes, were 0.5 eV too low on average. About a fifth of the library was added after this comparison: most of its magnets, ordered alloys and semimetals, every crystal of over 24 atoms, and those with Pr, Nd or a noble gas. Eleven electron barriers with those metals, seven of them Cr's, were then 0.77 eV off, or 0.43 without Cr on BN, which was 2.2 eV too low. Three more were stopped unfinished.", "properties": {"electron barrier": {"bar": "missed, with an error in a change of substrate of 0.63 eV, against a bar of 0.40 and 1.31 for predicting no change", "least_change_taken_as_resolved": "0.65 eV"}, "hole barrier": {"bar": "missed, with an error in a change of substrate of 0.80 eV, against a bar of 0.40 and 1.71 for predicting no change", "least_change_taken_as_resolved": "0.8 eV"}}, "failed": {"a barrier's change between two metals on one substrate": "an error of 0.44 eV, against a bar of 0.40 and 0.38 for predicting no change", "work of separation": "an error in a change of 1.04 J/m², against a bar of 0.45 and 0.54 for predicting no change"}}, "known_limit": "Against measurements of liquid metals on crystals with a gap, this method's works of separation did worse than predicting no change. They are those of ideal, clean faces, and can be many times the measured ones, above all on diamond, SiC and nitrides. Our DFT code often warns that a k-mesh, which is shifted off Γ, lacks the crystal's symmetry. For 107 bulk crystals with that warning, the HSE06 gaps were within 0.1 eV of VASP's. Its effect on the slabs is untested.", "warnings": ["Nothing tests how far the two crystals would react in time, or whether this interface could be grown. Other faces, endings or oxygen contents can give very different values."], "caution": "Some of these results are doubtful; see the notes after them.", "substrate": {"formula": "SiC", "space_group": "F-43m", "lattice_lengths_A": [4.35, 4.35, 4.35], "face": "(100)", "cells_in_the_ending": 2, "outer_planes_before_relaxing": "C, Si₂ at 1.1 Å, C₂ at 2.2 Å", "on_the_relaxed_bare_face": "each element's outermost atom lies at a depth of 0.0 Å for C and 1.0 Å for Si", "hse06_gap_eV": 2.22, "r2scan_rvv10_gap_without_spin_orbit_coupling_eV": 1.68, "spin_orbit_coupling_included": false, "bare_ionisation_energy_eV": 7.38, "bare_electron_affinity_eV": 5.16}, "film": {"formula": "CrB", "space_group": "Cmcm", "lattice_lengths_A": [2.905, 7.79, 2.899], "face": "(010)", "cells_in_the_ending": 1, "outer_planes_before_relaxing": "Cr, B at 0.6 Å, B at 1.6 Å, Cr at 2.3 Å", "on_the_relaxed_bare_face": "each element's outermost atom lies at a depth of 0.0 Å for Cr and 0.4 Å for B", "note": "The lattice lengths are the unstrained crystal's, and the bare levels the strained film's.", "bare_work_function_eV": 4.26}, "fit": "9 cells of CrB(010) on 8 of SiC(100), with [100] along [001], in 75.7 Å² and 252 atoms; the film is strained by +0.1% and −0.1% in the plane and +0.2% along its normal", "values": {"electron_barrier_eV": 0.51, "hole_barrier_eV": 1.72, "work_of_separation_J_per_m2": 4.91, "shortest_distance_across_A": 1.55, "interface_dipole_eV": -1.41}, "standard_errors": {}, "definitions": {"electron_barrier_eV": "The substrate's conduction edge less the Fermi level.", "hole_barrier_eV": "The Fermi level less the substrate's valence edge.", "work_of_separation_J_per_m2": "The energy to part the interface into two relaxed slabs, with the film still strained.", "shortest_distance_across_A": "The shortest distance between an atom of the substrate and one of the film.", "interface_dipole_eV": "How far joining raises the film's levels against the substrate's, from where a common vacuum level puts them."}, "search": ["the learned potential PET-MAD, with D3's dispersion, relaxed 32 placings of 4 pairs of endings, and has a work of separation of 5.20 J/m² for this one", "SiC(100) is made neutral by a partly filled outer plane, and ends, before relaxing and in 2 cells of its face, in C, Si₂ at 1.1 Å, C₂ at 2.2 Å", "CrB ends, before relaxing and in one cell of its face, in Cr, B at 0.6 Å, B at 1.6 Å, Cr at 2.3 Å"], "other_endings": ["in the same DFT with CrB ending in B, Cr at 0.6 Å, Cr at 2.3 Å, B at 2.9 Å, which ranks 0.40 J/m² behind: electron barrier 0.27 eV, hole barrier 1.95 eV, dipole −0.41 eV and work of separation 4.31 J/m², with a bare work function of 5.02 eV for CrB and B–C nearest across (its joined cell's furthest atom, of C, moved 0.51 Å; less sure, for states deep in a bare slab's gap and a rearranged bare slab)", "in the same DFT with SiC ending in Si, C₂ at 1.1 Å, Si₂ at 2.2 Å, which ranks 0.88 J/m² behind: electron barrier 1.02 eV, hole barrier 1.20 eV, dipole −1.01 eV and work of separation 3.57 J/m², with a bare ionisation energy of 6.47 eV for SiC and B–Si nearest across (its joined cell's furthest atom, of Si, moved 0.88 Å)"], "bonding": "shortest distance across 1.55 Å (B–C, the film's atom first); contacts within 1.17 times their covalent radii and 0.7 Å of both atoms' shortest: B–C 2.6 per nm² at 1.55–1.62 Å, Cr–C 14.5 per nm² at 1.92–2.29 Å, Cr–Si 15.9 per nm² at 2.32–2.82 Å", "structure": {"cell_A": [[6.152, 6.152, 0.0], [-6.152, 6.152, 0.0], [0.0, 0.0, 44.8]], "symbols": "C Si Si C C Si Si C C Si Si C C Si Si C C Si Si C C Si Si C C Si Si C C Si Si C C Si Si C C Si Si C C Si Si C C Si Si C C Si Si C C Si Si C C Si Si C C Si Si C C Si Si C C Si Si C C Si Si C C Si Si C C Si Si C C Si Si C C Si Si C C Si Si C C Si Si C C Si Si C C Si Si C C Si Si C C Si Si C C Si Si C C Si Si C C Si Si C C Si Si C C Si Si C C Si Si C C Si Si C Cr B B Cr Cr B B Cr Cr B B Cr Cr B B Cr Cr B B Cr Cr B B Cr Cr B B Cr Cr B B Cr Cr B B Cr Cr B B Cr Cr B B Cr Cr B B Cr Cr B B Cr Cr B B Cr Cr B B Cr Cr B B Cr Cr B B Cr Cr B B Cr Cr B B Cr Cr B B Cr Cr B B Cr Cr B B Cr Cr B B Cr Cr B B Cr Cr B B Cr Cr B B Cr Cr B B Cr", "substrate_atoms": 144, "positions_from_the_learned_potential_A": [[-1.54, 3.11, 7.09], [-2.81, 3.08, 8.25], [-0.27, 3.08, 8.25], [0.0, 4.62, 9.3], [-0.0, 1.54, 9.3], [-1.54, 4.63, 10.4], [4.61, 7.68, 10.4], [-1.54, 3.08, 11.47], [1.54, 3.08, 11.48], [-3.08, 3.08, 12.57], [-0.0, 3.08, 12.57], [0.0, 4.61, 13.65], [0.0, 1.54, 13.65], [-1.54, 4.61, 14.73], [-1.54, 1.54, 14.73], [-1.54, 3.08, 15.82], [1.54, 3.08, 15.82], [-3.08, 3.08, 16.91], [0.0, 3.08, 16.91], [0.0, 4.61, 18.0], [0.0, 1.54, 18.0], [-1.54, 4.61, 19.08], [-1.54, 1.54, 19.08], [-1.54, 3.08, 20.17], [1.54, 3.08, 20.17], [-3.08, 3.08, 21.25], [-0.0, 3.08, 21.25], [-0.0, 4.6, 22.35], [-0.0, 1.54, 22.31], [-1.53, 4.58, 23.45], [-1.53, 1.55, 23.4], [-1.51, 3.03, 24.55], [1.51, 3.03, 24.55], [-0.0, 0.24, 25.52], [-0.0, 2.95, 25.78], [0.01, 11.51, 26.99], [-4.62, 6.19, 7.09], [-5.89, 6.16, 8.25], [-3.34, 6.16, 8.25], [-3.07, 7.69, 9.3], [-3.08, 4.62, 9.3], [1.54, 1.55, 10.4], [1.54, 10.76, 10.4], [-4.62, 6.15, 11.47], [-1.54, 6.15, 11.48], [0.0, 0.0, 12.57], [-3.08, 6.15, 12.57], [-3.08, 7.69, 13.65], [-3.08, 4.61, 13.65], [1.54, 1.54, 14.73], [-4.61, 4.61, 14.73], [-4.61, 6.15, 15.82], [-1.54, 6.15, 15.82], [-6.15, 6.15, 16.91], [-3.08, 6.15, 16.91], [-3.08, 7.69, 18.0], [-3.08, 4.61, 18.0], [1.54, 1.54, 19.08], [-4.61, 4.61, 19.08], [-4.61, 6.15, 20.17], [-1.54, 6.15, 20.17], [0.0, 12.3, 21.25], [-3.08, 6.15, 21.26], [-3.07, 7.7, 22.33], [-3.08, 4.61, 22.36], [1.53, 1.55, 23.4], [-4.61, 4.63, 23.46], [-4.6, 6.21, 24.5], [-1.52, 6.15, 24.48], [3.06, 9.11, 25.6], [-3.04, 6.22, 25.61], [-3.08, 4.59, 26.5], [1.54, 6.19, 7.09], [0.26, 6.16, 8.25], [2.81, 6.16, 8.25], [3.08, 7.69, 9.3], [3.07, 4.62, 9.3], [1.54, 7.7, 10.4], [1.54, 4.61, 10.4], [1.54, 6.15, 11.47], [4.61, 6.15, 11.48], [0.0, 6.15, 12.57], [3.07, 6.15, 12.57], [3.08, 7.69, 13.65], [3.08, 4.61, 13.65], [1.54, 7.69, 14.73], [1.54, 4.61, 14.73], [1.54, 6.15, 15.82], [4.61, 6.15, 15.82], [0.0, 6.15, 16.91], [3.08, 6.15, 16.91], [3.08, 7.69, 18.0], [3.08, 4.61, 18.0], [1.54, 7.69, 19.08], [1.54, 4.61, 19.08], [1.54, 6.15, 20.17], [4.61, 6.15, 20.17], [0.0, 6.14, 21.26], [3.08, 6.15, 21.26], [3.07, 7.7, 22.33], [3.08, 4.6, 22.36], [1.53, 7.68, 23.4], [1.53, 4.58, 23.45], [1.52, 6.15, 24.48], [4.6, 6.21, 24.49], [-3.05, 9.12, 25.58], [3.04, 6.21, 25.6], [3.08, 4.58, 26.49], [-1.54, 9.26, 7.09], [-2.81, 9.23, 8.25], [-0.27, 9.23, 8.25], [0.0, 10.77, 9.3], [-0.0, 7.69, 9.3], [4.61, 4.63, 10.4], [-1.54, 7.68, 10.4], [-1.54, 9.23, 11.47], [1.54, 9.23, 11.48], [3.08, 3.08, 12.57], [-0.0, 9.23, 12.57], [0.0, 10.77, 13.65], [0.0, 7.69, 13.65], [4.61, 4.61, 14.73], [-1.54, 7.69, 14.73], [-1.54, 9.23, 15.82], [1.54, 9.23, 15.82], [-3.08, 9.23, 16.91], [-0.0, 9.23, 16.91], [-0.0, 10.77, 18.0], [0.0, 7.69, 18.0], [4.61, 4.61, 19.08], [-1.54, 7.69, 19.08], [-1.54, 9.23, 20.17], [1.54, 9.23, 20.17], [3.08, 3.08, 21.25], [0.0, 9.24, 21.26], [0.0, 10.77, 22.36], [0.0, 7.69, 22.32], [4.62, 4.63, 23.45], [-1.53, 7.68, 23.39], [-1.51, 9.2, 24.51], [1.51, 9.2, 24.52], [0.0, 6.13, 25.55], [-0.0, 9.09, 25.6], [0.01, 7.59, 26.82], [-5.13, 6.55, 37.71], [5.12, 6.55, 37.28], [-0.0, 11.68, 36.19], [4.1, 5.53, 35.55], [-0.0, 11.68, 33.94], [4.1, 5.53, 33.32], [-1.03, 10.66, 32.3], [5.13, 6.56, 31.69], [-5.13, 6.57, 30.09], [5.13, 6.59, 29.47], [0.0, 11.68, 28.55], [4.1, 5.47, 27.84], [-3.08, 8.6, 37.71], [1.02, 2.45, 37.28], [-4.1, 7.58, 36.19], [0.0, 1.43, 35.55], [-4.1, 7.58, 33.94], [-0.0, 1.43, 33.32], [-5.13, 6.55, 32.3], [1.02, 2.45, 31.68], [-3.1, 8.59, 30.06], [1.0, 2.45, 29.38], [-4.13, 7.58, 28.38], [-0.0, 1.4, 27.73], [-1.03, 10.66, 37.71], [3.07, 4.5, 37.28], [-2.05, 9.63, 36.19], [2.05, 3.48, 35.55], [-2.05, 9.63, 33.94], [2.05, 3.48, 33.32], [-3.08, 8.6, 32.3], [3.07, 4.5, 31.69], [-1.03, 10.66, 30.09], [3.07, 4.51, 29.45], [-2.04, 9.6, 28.49], [2.12, 3.55, 27.81], [-3.08, 4.5, 37.71], [1.02, 10.65, 37.28], [2.05, 9.63, 36.19], [0.0, 9.63, 35.55], [2.05, 9.63, 33.94], [-0.0, 9.63, 33.32], [1.02, 8.6, 32.3], [1.03, 10.66, 31.7], [-3.06, 4.51, 30.06], [1.03, 10.64, 29.5], [2.01, 9.59, 28.49], [-0.0, 9.61, 27.85], [-1.03, 6.55, 37.71], [-3.08, 6.55, 37.28], [-2.05, 5.53, 36.19], [-4.1, 5.53, 35.55], [-2.05, 5.53, 33.94], [-4.1, 5.53, 33.32], [-3.08, 4.5, 32.3], [-3.08, 6.56, 31.68], [-1.02, 6.56, 30.07], [-3.08, 6.57, 29.38], [-2.02, 5.57, 28.43], [-4.11, 5.47, 27.83], [1.02, 8.6, 37.71], [-1.03, 8.6, 37.28], [-0.0, 7.58, 36.19], [-2.05, 7.58, 35.55], [-0.0, 7.58, 33.94], [-2.05, 7.58, 33.32], [-1.03, 6.55, 32.3], [-1.03, 8.6, 31.69], [1.02, 8.58, 30.08], [-1.04, 8.58, 29.46], [-0.0, 7.57, 28.45], [-2.1, 7.6, 27.72], [-1.03, 2.45, 37.71], [3.07, 8.6, 37.28], [4.1, 7.58, 36.19], [2.05, 7.58, 35.55], [4.1, 7.58, 33.94], [2.05, 7.58, 33.32], [3.07, 6.55, 32.3], [3.08, 8.61, 31.68], [-1.01, 2.46, 30.06], [3.08, 8.59, 29.41], [4.13, 7.58, 28.4], [2.09, 7.59, 27.73], [1.02, 4.5, 37.71], [-1.03, 4.5, 37.28], [-0.0, 3.48, 36.19], [-2.05, 3.48, 35.55], [-0.0, 3.48, 33.94], [-2.05, 3.48, 33.32], [-1.03, 2.45, 32.3], [-1.03, 4.5, 31.68], [1.01, 4.49, 30.06], [-1.01, 4.5, 29.39], [-0.01, 3.48, 28.34], [-2.12, 3.53, 27.81], [3.07, 6.55, 37.71], [1.02, 6.55, 37.28], [2.05, 5.53, 36.19], [0.0, 5.53, 35.55], [2.05, 5.53, 33.94], [-0.0, 5.53, 33.32], [1.02, 4.5, 32.3], [1.02, 6.55, 31.69], [3.08, 6.56, 30.05], [1.03, 6.56, 29.43], [2.03, 5.56, 28.46], [0.01, 5.56, 27.8]], "relaxed_positions_A": [[-1.54, 3.11, 7.09], [-2.81, 3.08, 8.25], [-0.27, 3.08, 8.25], [0.0, 4.62, 9.3], [-0.0, 1.54, 9.3], [-1.54, 4.63, 10.4], [4.61, 7.68, 10.4], [-1.54, 3.08, 11.47], [1.54, 3.08, 11.48], [-3.08, 3.08, 12.57], [-0.0, 3.08, 12.57], [0.0, 4.61, 13.65], [0.0, 1.54, 13.65], [-1.54, 4.61, 14.73], [-1.54, 1.54, 14.73], [-1.54, 3.08, 15.82], [1.54, 3.08, 15.82], [-3.08, 3.08, 16.91], [0.0, 3.08, 16.91], [0.0, 4.61, 18.0], [0.0, 1.54, 18.0], [-1.54, 4.61, 19.08], [-1.54, 1.54, 19.08], [-1.54, 3.08, 20.17], [1.54, 3.08, 20.17], [-3.08, 3.08, 21.26], [0.0, 3.08, 21.26], [-0.0, 4.6, 22.36], [-0.0, 1.54, 22.33], [-1.53, 4.59, 23.47], [-1.53, 1.55, 23.41], [-1.51, 3.04, 24.57], [1.52, 3.03, 24.56], [-0.01, 0.24, 25.54], [0.02, 2.88, 25.78], [-0.02, 11.54, 27.02], [-4.62, 6.19, 7.09], [-5.89, 6.16, 8.25], [-3.34, 6.16, 8.25], [-3.07, 7.69, 9.3], [-3.08, 4.62, 9.3], [1.54, 1.55, 10.4], [1.54, 10.76, 10.4], [-4.62, 6.15, 11.47], [-1.54, 6.15, 11.48], [0.0, 0.0, 12.57], [-3.08, 6.15, 12.57], [-3.08, 7.69, 13.65], [-3.08, 4.61, 13.65], [1.54, 1.54, 14.73], [-4.61, 4.61, 14.73], [-4.61, 6.15, 15.82], [-1.54, 6.15, 15.82], [-6.15, 6.15, 16.91], [-3.08, 6.15, 16.91], [-3.08, 7.69, 18.0], [-3.08, 4.61, 18.0], [1.54, 1.54, 19.08], [-4.61, 4.61, 19.08], [-4.61, 6.15, 20.17], [-1.54, 6.15, 20.17], [0.0, 12.3, 21.26], [-3.08, 6.15, 21.27], [-3.07, 7.7, 22.33], [-3.08, 4.61, 22.38], [1.53, 1.55, 23.41], [-4.62, 4.63, 23.47], [-4.6, 6.21, 24.52], [-1.52, 6.17, 24.49], [3.05, 9.11, 25.63], [-3.03, 6.23, 25.63], [-3.03, 4.6, 26.49], [1.54, 6.19, 7.09], [0.26, 6.16, 8.25], [2.81, 6.16, 8.25], [3.08, 7.69, 9.3], [3.07, 4.62, 9.3], [1.54, 7.7, 10.4], [1.54, 4.61, 10.4], [1.54, 6.15, 11.47], [4.61, 6.15, 11.48], [0.0, 6.15, 12.57], [3.07, 6.15, 12.57], [3.08, 7.69, 13.65], [3.08, 4.61, 13.65], [1.54, 7.69, 14.73], [1.54, 4.61, 14.73], [1.54, 6.15, 15.82], [4.61, 6.15, 15.82], [0.0, 6.15, 16.91], [3.08, 6.15, 16.91], [3.08, 7.69, 18.0], [3.08, 4.61, 18.0], [1.54, 7.69, 19.08], [1.54, 4.61, 19.08], [1.54, 6.15, 20.17], [4.61, 6.15, 20.17], [0.0, 6.14, 21.26], [3.08, 6.15, 21.27], [3.07, 7.7, 22.34], [3.07, 4.61, 22.37], [1.52, 7.69, 23.4], [1.53, 4.59, 23.47], [1.51, 6.17, 24.49], [4.59, 6.2, 24.51], [-3.04, 9.11, 25.62], [3.01, 6.22, 25.63], [3.03, 4.58, 26.45], [-1.54, 9.26, 7.09], [-2.81, 9.23, 8.25], [-0.27, 9.23, 8.25], [0.0, 10.77, 9.3], [-0.0, 7.69, 9.3], [4.61, 4.63, 10.4], [-1.54, 7.68, 10.4], [-1.54, 9.23, 11.47], [1.54, 9.23, 11.48], [3.08, 3.08, 12.57], [-0.0, 9.23, 12.57], [0.0, 10.77, 13.65], [0.0, 7.69, 13.65], [4.61, 4.61, 14.73], [-1.54, 7.69, 14.73], [-1.54, 9.23, 15.82], [1.54, 9.23, 15.82], [-3.08, 9.23, 16.91], [0.0, 9.23, 16.91], [0.0, 10.77, 18.0], [0.0, 7.69, 18.0], [4.61, 4.61, 19.08], [-1.54, 7.69, 19.08], [-1.54, 9.23, 20.17], [1.54, 9.23, 20.17], [3.08, 3.08, 21.26], [0.0, 9.24, 21.26], [0.0, 10.77, 22.37], [0.0, 7.69, 22.32], [4.61, 4.62, 23.47], [-1.52, 7.69, 23.4], [-1.5, 9.2, 24.51], [1.51, 9.21, 24.53], [-0.01, 6.16, 25.57], [-0.0, 9.09, 25.61], [-0.01, 7.61, 26.87], [-5.15, 6.57, 37.76], [5.1, 6.57, 37.33], [-0.03, 11.7, 36.25], [4.08, 5.55, 35.6], [-0.02, 11.7, 33.99], [4.08, 5.55, 33.37], [-1.05, 10.67, 32.35], [5.1, 6.57, 31.73], [-5.15, 6.59, 30.12], [5.11, 6.6, 29.49], [-0.02, 11.68, 28.56], [4.08, 5.48, 27.87], [-3.1, 8.62, 37.76], [1.0, 2.47, 37.33], [-4.13, 7.6, 36.25], [-0.02, 1.44, 35.6], [-4.13, 7.6, 33.99], [-0.03, 1.44, 33.37], [-5.15, 6.57, 32.35], [1.0, 2.47, 31.71], [-3.13, 8.61, 30.09], [0.98, 2.48, 29.4], [-4.15, 7.6, 28.41], [-0.03, 1.41, 27.78], [-1.05, 10.67, 37.76], [3.05, 4.52, 37.33], [-2.08, 9.65, 36.25], [2.03, 3.49, 35.6], [-2.08, 9.65, 33.99], [2.03, 3.49, 33.37], [-3.1, 8.62, 32.35], [3.04, 4.52, 31.73], [-1.06, 10.68, 30.13], [3.05, 4.52, 29.47], [-2.06, 9.62, 28.51], [2.08, 3.58, 27.83], [-3.1, 4.52, 37.76], [1.0, 10.67, 37.33], [2.03, 9.65, 36.25], [-0.02, 9.65, 35.6], [2.03, 9.65, 33.99], [-0.03, 9.65, 33.37], [1.0, 8.62, 32.35], [1.01, 10.68, 31.74], [-3.09, 4.52, 30.1], [1.0, 10.65, 29.53], [1.99, 9.61, 28.52], [-0.02, 9.62, 27.87], [-1.05, 6.57, 37.76], [-3.1, 6.57, 37.33], [-2.08, 5.54, 36.25], [-4.12, 5.55, 35.6], [-2.08, 5.55, 33.99], [-4.13, 5.55, 33.37], [-3.1, 4.52, 32.35], [-3.1, 6.57, 31.72], [-1.05, 6.57, 30.11], [-3.1, 6.59, 29.42], [-2.04, 5.59, 28.47], [-4.13, 5.48, 27.87], [1.0, 8.62, 37.76], [-1.05, 8.62, 37.33], [-0.03, 7.6, 36.25], [-2.07, 7.6, 35.6], [-0.02, 7.6, 33.99], [-2.08, 7.6, 33.37], [-1.05, 6.57, 32.35], [-1.05, 8.62, 31.73], [1.0, 8.6, 30.12], [-1.06, 8.61, 29.49], [-0.03, 7.59, 28.49], [-2.11, 7.61, 27.78], [-1.05, 2.47, 37.76], [3.05, 8.62, 37.33], [4.08, 7.6, 36.25], [2.03, 7.6, 35.6], [4.08, 7.6, 33.99], [2.03, 7.6, 33.37], [3.05, 6.57, 32.35], [3.05, 8.62, 31.72], [-1.04, 2.49, 30.08], [3.06, 8.6, 29.45], [4.1, 7.59, 28.42], [2.07, 7.6, 27.8], [1.0, 4.52, 37.76], [-1.05, 4.52, 37.33], [-0.03, 3.49, 36.25], [-2.07, 3.49, 35.6], [-0.02, 3.5, 33.99], [-2.08, 3.49, 33.37], [-1.05, 2.47, 32.35], [-1.05, 4.52, 31.71], [0.98, 4.51, 30.1], [-1.03, 4.53, 29.42], [-0.03, 3.51, 28.34], [-2.15, 3.55, 27.84], [3.05, 6.57, 37.76], [1.0, 6.57, 37.33], [2.03, 5.54, 36.25], [-0.02, 5.55, 35.6], [2.03, 5.55, 33.99], [-0.03, 5.55, 33.37], [1.0, 4.52, 32.35], [1.0, 6.57, 31.73], [3.06, 6.58, 30.1], [1.0, 6.57, 29.47], [2.01, 5.57, 28.48], [-0.01, 5.61, 27.85]], "largest_force_eV_per_A": 0.036}, "notes_on_the_results": {"warnings": ["The slab of SiC carries a field, by which its levels are put 0.18 eV higher at the interface than in its middle. The values are less sure for that.", "Alone, the slab of SiC has states deep in its gap, as a face that isn't fully reconstructed does. Its bare levels, the dipole and the work may therefore be far from a real surface's, and so may the line-up where the crystals hardly bond.", "The joined cell has rearranged, moving an atom of C in SiC by 2.3 Å, and another search could end elsewhere.", "The crystals have begun to react or mix, and the values include that. These atoms have lost at least half of their shortest bonds to their own crystal, and are bonded to the other: 1 C of SiC (from Si to B).", "Alone, the slab of SiC has rearranged, moving an atom of C by 3.1 Å. Its bare levels are that slab's, and the work is measured against it."]}, "run_times": ["structure search with the learned potential PET-MAD and D3 (252 atoms): 719 s on 16 vCPUs (AMD EPYC).", "r²SCAN+rVV10 potentials and edges of a bulk crystal in our DFT code (2 atoms): 6 s on 16 vCPUs (Intel Xeon).", "HSE06 band edges of a bulk crystal in our DFT code (2 atoms): 8 s on 16 vCPUs (Intel Xeon).", "r²SCAN+rVV10 relaxation of a slab in our DFT code, 7 runs (108 to 252 atoms): 51 to 1,014 s each on 16 vCPUs (AMD EPYC, Intel Xeon).", "r²SCAN+rVV10 single point of a slab in our DFT code, 7 runs (108 to 252 atoms): 27 to 458 s each on 16 vCPUs (AMD EPYC, Intel Xeon)."]}